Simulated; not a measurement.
{"material": "Fm-3m NaF(100) on Pa-3 MgTe₂(100)", "family": "junctions of semiconductors and insulators", "design": {"substrate": "MgTe2", "film": "NaF", "fit": 1}, "method": "One abrupt interface between two stoichiometric slabs in vacuum, at 0 K, with the film strained to the substrate. Indices are on the axes of each space group's standard setting. Each crystal was relaxed beforehand in r²SCAN+rVV10 in VASP. The learned potential PET-MAD ranked its faces and endings, and with D3 chose the arrangement, and but for magnetic metals and some other magnets set the film's thinning and inner displacements and each slab's far face, which DFT holds as they are. r²SCAN+rVV10 in our DFT code (PAW, 480 eV, dipole correction) relaxed up to 6 Å on each side of the interface, and the same atoms of each slab alone, for up to three pairs of endings. The values are those of the pair with the highest work of separation less the cost of its two cuts, which is the potential's less what the bare slabs gain in DFT. Band edges are those of the unstrained bulk crystals in HSE06, plus any spin–orbit shift from r²SCAN in VASP, lined up by the atoms' potentials in each slab's middle, and followed to the interface along any field there.", "check_against_measurements": {"summary": "The valence offsets were compared with published measurements on 103 pairs, whatever face was measured, and the conduction offsets on 40, many of them derived from measured gaps. They were 0.91 and 0.93 eV off (root mean square). Half of the valence offsets were within 0.38 eV, but 19 missed by over 1 eV, and the worst by 3.9 eV. Sorted afterwards, those with a face that is said to be made neutral by a partly filled plane, or with a warning of a field, did no better than predicting no change, and those with a gap of over 6 eV were about 1.2 eV off. The work and the dipole are unchecked. About a fifth of the library was added after this comparison: most of its magnets, ordered alloys and semimetals, every crystal of over 24 atoms, and those with Pr, Nd or a noble gas.", "properties": {"valence offset": {"bar": "missed, with a mean error in a change of 0.92 eV, against a bar of 0.35 and 1.76 for predicting no change", "least_change_taken_as_resolved": "0.95 eV"}, "conduction offset": {"bar": "missed, with a mean error in a change of 0.70 eV, against a bar of 0.35 and 1.42 for predicting no change", "least_change_taken_as_resolved": "0.95 eV"}}}, "known_limit": "Our DFT code often warns that a k-mesh, which is shifted off Γ, lacks the crystal's symmetry. For 107 bulk crystals with that warning, the HSE06 gaps were within 0.1 eV of VASP's. Its effect on the slabs is untested.", "warnings": ["Nothing tests how far the two crystals would react in time, or whether this interface could be grown. Other faces, endings or oxygen contents can give very different values."], "substrate": {"formula": "MgTe2", "space_group": "Pa-3", "lattice_lengths_A": [7.043, 7.043, 7.043], "face": "(100)", "cells_in_the_ending": 1, "outer_planes_before_relaxing": "Te₂, Mg₂ at 0.8 Å, Te₂ at 1.6 Å", "on_the_relaxed_bare_face": "each element's outermost atom lies at a depth of 0.0 Å for Te and 1.1 Å for Mg", "hse06_gap_eV": 1.74, "r2scan_rvv10_gap_without_spin_orbit_coupling_eV": 1.33, "spin_orbit_coupling_included": true, "bare_ionisation_energy_eV": 5.51, "bare_electron_affinity_eV": 3.77}, "film": {"formula": "NaF", "space_group": "Fm-3m", "lattice_lengths_A": [4.546, 4.546, 4.546], "face": "(100)", "cells_in_the_ending": 1, "outer_planes_before_relaxing": "NaF, NaF at 2.3 Å", "on_the_relaxed_bare_face": "each element's outermost atom lies at a depth of 0.0 Å for F and 0.0 Å for Na", "note": "The lattice lengths are the unstrained crystal's, and the bare levels the strained film's.", "hse06_gap_eV": 8.84, "r2scan_rvv10_gap_without_spin_orbit_coupling_eV": 7.39, "spin_orbit_coupling_included": false, "bare_ionisation_energy_eV": 8.3, "bare_electron_affinity_eV": -0.53}, "fit": "5 cells of NaF(100) on 1 of MgTe₂(100), with [031] along [010], in 49.6 Å² and 122 atoms; the film is strained by −2.0% and −2.0% in the plane and +0.9% along its normal", "values": {"valence_offset_eV": -3.12, "conduction_offset_eV": 3.97, "work_of_separation_J_per_m2": 0.19, "shortest_distance_across_A": 3.16, "interface_dipole_eV": -0.34, "alignment": "straddling (type I), with the lower conduction edge in MgTe₂ and the higher valence edge in MgTe₂"}, "standard_errors": {}, "definitions": {"valence_offset_eV": "The film's valence edge less the substrate's.", "conduction_offset_eV": "The film's conduction edge less the substrate's.", "work_of_separation_J_per_m2": "The energy to part the interface into two relaxed slabs, with the film still strained.", "shortest_distance_across_A": "The shortest distance between an atom of the substrate and one of the film.", "interface_dipole_eV": "How far joining raises the film's levels against the substrate's, from where a common vacuum level puts them."}, "search": ["the learned potential PET-MAD, with D3's dispersion, relaxed 32 placings, and has a work of separation of 0.28 J/m² for this one", "MgTe₂ ends, before relaxing and in one cell of its face, in Te₂, Mg₂ at 0.8 Å, Te₂ at 1.6 Å", "NaF ends, before relaxing and in one cell of its face, in NaF, NaF at 2.3 Å"], "other_endings": [], "bonding": "shortest distance across 3.16 Å (F–Te, the film's atom first); contacts within 1.17 times their covalent radii and 0.7 Å of both atoms' shortest: Na–Te 6.0 per nm² at 3.31–3.53 Å", "structure": {"cell_A": [[7.043, 0.0, 0.0], [0.0, 7.043, 0.0], [0.0, 0.0, 56.0]], "symbols": "Te Te Mg Mg Te Te Te Te Mg Mg Te Te Te Te Mg Mg Te Te Te Te Mg Mg Te Te Te Te Mg Mg Te Te Te Te Mg Mg Te Te Te Te Mg Mg Te Te Na F Na F Na F Na F Na F Na F Na F Na F Na F Na F Na F Na F Na F Na F Na F Na F Na F Na F Na F Na F Na F Na F Na F Na F Na F Na F Na F Na F Na F Na F Na F Na F Na F Na F Na F Na F Na F Na F Na F Na F", "substrate_atoms": 42, "positions_from_the_learned_potential_A": [[4.35, 6.11, 6.99], [6.22, 2.59, 6.99], [6.91, 7.02, 8.07], [3.66, 3.49, 8.06], [2.73, 0.72, 8.52], [0.8, 4.24, 8.52], [4.34, 4.35, 10.65], [6.22, 0.83, 10.65], [0.04, 3.55, 11.34], [3.48, 0.03, 11.34], [2.72, 2.72, 12.18], [0.8, 6.25, 12.18], [4.32, 6.25, 14.1], [6.25, 2.72, 14.1], [0.0, 0.0, 14.9], [3.52, 3.52, 14.9], [2.72, 0.8, 15.7], [0.8, 4.32, 15.7], [4.32, 4.32, 17.62], [6.25, 0.8, 17.62], [0.0, 3.52, 18.42], [3.52, 0.0, 18.42], [2.72, 2.72, 19.22], [0.8, 6.25, 19.22], [4.32, 6.25, 21.15], [6.25, 2.72, 21.15], [0.0, 0.0, 21.94], [3.52, 3.52, 21.94], [2.72, 0.8, 22.74], [0.8, 4.32, 22.74], [4.32, 4.32, 24.67], [6.25, 0.8, 24.67], [7.01, 3.5, 25.48], [3.56, 7.02, 25.5], [2.7, 2.7, 26.19], [0.82, 6.23, 26.21], [4.32, 6.32, 28.34], [6.23, 2.81, 28.27], [0.13, 0.06, 28.8], [3.37, 3.57, 28.78], [2.7, 0.96, 29.83], [0.78, 4.44, 29.84], [5.2, 3.75, 48.97], [5.9, 5.86, 49.01], [4.5, 1.64, 46.68], [5.2, 3.76, 46.68], [5.2, 3.75, 44.38], [0.27, 3.05, 44.38], [5.9, 5.87, 42.08], [5.2, 3.75, 42.08], [5.2, 3.75, 39.79], [3.08, 4.46, 39.79], [5.9, 5.86, 37.48], [5.2, 3.75, 37.48], [5.19, 3.75, 35.17], [5.9, 5.86, 35.17], [5.89, 5.85, 32.85], [5.17, 3.74, 32.82], [6.61, 0.93, 48.97], [0.27, 3.05, 49.01], [5.91, 5.87, 46.68], [6.61, 0.94, 46.68], [6.6, 0.94, 44.38], [1.67, 0.23, 44.38], [0.27, 3.05, 42.08], [6.6, 0.94, 42.08], [6.6, 0.94, 39.79], [4.49, 1.64, 39.79], [0.26, 3.04, 37.48], [6.6, 0.93, 37.48], [6.59, 0.93, 35.16], [0.26, 3.04, 35.16], [0.24, 3.06, 32.85], [6.61, 0.92, 32.77], [2.38, 2.34, 48.97], [3.08, 4.46, 49.01], [1.68, 0.23, 46.68], [2.39, 2.35, 46.68], [2.38, 2.34, 44.38], [4.49, 1.64, 44.38], [3.08, 4.46, 42.08], [2.38, 2.34, 42.08], [2.38, 2.34, 39.79], [0.27, 3.05, 39.79], [3.08, 4.45, 37.49], [2.38, 2.34, 37.49], [2.37, 2.34, 35.18], [3.08, 4.45, 35.21], [3.08, 4.46, 32.94], [2.36, 2.36, 32.87], [3.79, 6.57, 48.97], [4.49, 1.64, 49.01], [3.09, 4.46, 46.68], [3.79, 6.57, 46.68], [3.79, 6.57, 44.38], [5.9, 5.87, 44.38], [4.49, 1.64, 42.08], [3.79, 6.57, 42.08], [3.79, 6.57, 39.79], [1.67, 0.23, 39.79], [4.49, 1.64, 37.48], [3.79, 6.57, 37.49], [3.79, 6.57, 35.2], [4.49, 1.64, 35.16], [4.48, 1.62, 32.84], [3.8, 6.55, 32.93], [0.97, 5.16, 48.97], [1.68, 0.23, 49.01], [0.27, 3.05, 46.68], [0.98, 5.17, 46.68], [0.97, 5.16, 44.38], [3.08, 4.46, 44.38], [1.67, 0.23, 42.08], [0.97, 5.16, 42.08], [0.97, 5.16, 39.79], [5.9, 5.87, 39.79], [1.67, 0.23, 37.49], [0.97, 5.16, 37.49], [0.97, 5.16, 35.2], [1.67, 0.23, 35.2], [1.69, 0.24, 32.92], [0.98, 5.18, 32.91]], "relaxed_positions_A": [[4.35, 6.11, 6.99], [6.22, 2.59, 6.99], [6.91, 7.02, 8.07], [3.66, 3.49, 8.06], [2.73, 0.72, 8.52], [0.8, 4.24, 8.52], [4.34, 4.35, 10.65], [6.22, 0.83, 10.65], [0.04, 3.55, 11.34], [3.48, 0.03, 11.34], [2.72, 2.72, 12.18], [0.8, 6.25, 12.18], [4.32, 6.25, 14.1], [6.25, 2.72, 14.1], [0.0, 0.0, 14.9], [3.52, 3.52, 14.9], [2.72, 0.8, 15.7], [0.8, 4.32, 15.7], [4.32, 4.32, 17.62], [6.25, 0.8, 17.62], [0.0, 3.52, 18.42], [3.52, 0.0, 18.42], [2.72, 2.72, 19.22], [0.8, 6.25, 19.22], [4.32, 6.25, 21.15], [6.25, 2.72, 21.15], [0.0, 0.0, 21.94], [3.52, 3.52, 21.94], [2.72, 0.8, 22.74], [0.8, 4.32, 22.74], [4.32, 4.32, 24.67], [6.25, 0.8, 24.67], [7.0, 3.51, 25.49], [3.56, 7.02, 25.51], [2.69, 2.7, 26.2], [0.82, 6.23, 26.22], [4.31, 6.33, 28.34], [6.22, 2.81, 28.28], [0.14, 0.07, 28.83], [3.34, 3.6, 28.79], [2.72, 0.98, 29.86], [0.74, 4.44, 29.88], [5.2, 3.75, 48.98], [5.9, 5.86, 49.02], [4.5, 1.64, 46.7], [5.2, 3.75, 46.69], [5.2, 3.75, 44.39], [0.27, 3.05, 44.39], [5.9, 5.86, 42.09], [5.2, 3.75, 42.09], [5.2, 3.75, 39.8], [3.08, 4.45, 39.8], [5.9, 5.86, 37.49], [5.2, 3.75, 37.49], [5.2, 3.75, 35.17], [5.9, 5.86, 35.18], [5.91, 5.84, 32.87], [5.18, 3.74, 32.84], [6.6, 0.93, 48.98], [0.27, 3.05, 49.02], [5.91, 5.87, 46.7], [6.61, 0.94, 46.69], [6.6, 0.93, 44.39], [1.67, 0.23, 44.39], [0.27, 3.05, 42.09], [6.6, 0.93, 42.09], [6.6, 0.93, 39.8], [4.49, 1.64, 39.8], [0.26, 3.04, 37.49], [6.6, 0.93, 37.48], [6.6, 0.93, 35.16], [0.26, 3.04, 35.17], [0.25, 3.05, 32.85], [6.62, 0.92, 32.77], [2.38, 2.34, 48.98], [3.08, 4.45, 49.02], [1.68, 0.23, 46.7], [2.39, 2.35, 46.69], [2.38, 2.34, 44.39], [4.49, 1.64, 44.39], [3.08, 4.45, 42.09], [2.38, 2.34, 42.09], [2.38, 2.34, 39.8], [0.27, 3.05, 39.8], [3.08, 4.45, 37.5], [2.38, 2.34, 37.49], [2.38, 2.34, 35.19], [3.08, 4.45, 35.22], [3.08, 4.46, 32.94], [2.37, 2.36, 32.89], [3.79, 6.57, 48.98], [4.49, 1.64, 49.02], [3.09, 4.46, 46.7], [3.79, 6.57, 46.69], [3.79, 6.57, 44.39], [5.9, 5.86, 44.39], [4.49, 1.64, 42.09], [3.79, 6.57, 42.09], [3.79, 6.57, 39.8], [1.67, 0.23, 39.8], [4.49, 1.64, 37.49], [3.79, 6.57, 37.5], [3.79, 6.57, 35.21], [4.49, 1.64, 35.17], [4.49, 1.62, 32.84], [3.81, 6.54, 32.94], [0.97, 5.16, 48.98], [1.68, 0.23, 49.02], [0.27, 3.05, 46.7], [0.98, 5.16, 46.69], [0.97, 5.16, 44.39], [3.08, 4.45, 44.39], [1.67, 0.23, 42.09], [0.97, 5.16, 42.09], [0.97, 5.16, 39.8], [5.9, 5.86, 39.8], [1.67, 0.23, 37.5], [0.97, 5.16, 37.5], [0.97, 5.15, 35.21], [1.67, 0.23, 35.2], [1.7, 0.23, 32.92], [0.99, 5.18, 32.94]], "largest_force_eV_per_A": 0.016}, "run_times": ["structure search with the learned potential PET-MAD and D3 (122 atoms): 166 s on 16 vCPUs (AMD EPYC).", "r²SCAN+rVV10 potentials and edges of a bulk crystal in our DFT code, 2 runs (2 to 12 atoms): 4 to 6 s each on 16 vCPUs (AMD EPYC).", "HSE06 band edges of a bulk crystal in our DFT code, 2 runs (2 to 12 atoms): 6 to 18 s each on 16 vCPUs (AMD EPYC).", "r²SCAN+rVV10 relaxation of a slab in our DFT code, 3 runs (42 to 122 atoms): 27 to 207 s each on 16 vCPUs (AMD EPYC).", "r²SCAN+rVV10 single point of a slab in our DFT code, 3 runs (42 to 122 atoms): 45 to 241 s each on 16 vCPUs (AMD EPYC, Intel Xeon)."]}